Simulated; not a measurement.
{"material": "Pnma La₂S₃(100) on I-42d CuAlSe₂(110)", "family": "junctions of semiconductors and insulators", "design": {"substrate": "CuAlSe2", "film": "La2S3", "fit": 1}, "method": "Our DFT code. r²SCAN+rVV10 with PAW at 480 eV and a dipole correction, on two stoichiometric slabs that meet at one interface, in vacuum. A metal's slab is about 12 Å thick, and another's about 18 to 22 Å, or less in the densest crystals. The learned potential PET-MAD, with D3, thins the strained film, relaxes each slab's far face, and searches the placings of a few stored endings. It moves a magnetic metal, and some other magnets, only as a whole, and those thin as a usual metal does. For up to three pairs of endings, DFT then relaxes up to 6 Å on each side of the interface, with the rest of the film rigid, and the same atoms of each slab alone. The values are those of the pair with the highest work of separation less the cost of its two cuts, which is the potential's less what the bare slabs gain in DFT. Band edges are the unstrained bulk crystals' in HSE06, plus spin–orbit shifts from r²SCAN in VASP where an element is as heavy as Cu (in a magnet, only with Se, Br, Te or I). They are lined up by the atoms' potentials in each slab's middle, and followed to the interface along any field there. Where a metal's carriers enter r²SCAN's own bands, they are read just behind the relaxed atoms. The crystals were relaxed once beforehand in VASP's r²SCAN+rVV10, and PET-MAD ranked their faces.", "check_against_measurements": {"summary": "The valence offsets were compared with published measurements on 103 pairs, whatever face was measured, and the conduction offsets on 40, many of them derived from measured gaps. They were 0.91 and 0.93 eV off (root mean square). Half of the valence offsets were within 0.38 eV, but 19 missed by over 1 eV, and the worst by 3.9 eV. Sorted afterwards, those with a face that is said to be made neutral by a partly filled plane, or with a warning of a field, did no better than predicting no change, and those with a gap of over 6 eV were about 1.2 eV off. The work and the dipole are unchecked. About a fifth of the library was added after this comparison: most of its magnets, ordered alloys and semimetals, every crystal of over 24 atoms, and those with Pr, Nd or a noble gas.", "properties": {"valence offset": {"bar": "missed, with a mean error in a change of 0.92 eV, against a bar of 0.35 and 1.76 for predicting no change", "least_change_taken_as_resolved": "0.95 eV"}, "conduction offset": {"bar": "missed, with a mean error in a change of 0.70 eV, against a bar of 0.35 and 1.42 for predicting no change", "least_change_taken_as_resolved": "0.95 eV"}}}, "known_limit": "Our DFT code often warns that a k-mesh, which is shifted off Γ, lacks the crystal's symmetry. For 107 bulk crystals with that warning, the HSE06 gaps were within 0.1 eV of VASP's. Its effect on the slabs is untested.", "no_result": "The band edges of bulk La₂S₃ couldn't be calculated, so no DFT was run on the interface. The electrons did not reach self-consistency.", "run_times": ["r²SCAN+rVV10 potentials and edges of a bulk crystal in our DFT code, 2 runs (8 to 20 atoms): 7 to 9 s each on 16 vCPUs (AMD EPYC).", "HSE06 band edges of a bulk crystal in our DFT code (8 atoms): 10 s on 16 vCPUs (AMD EPYC).", "HSE06 band edges of a bulk crystal in our DFT code (20 atoms): 6 s on 60 vCPUs (AMD EPYC).", "structure search with the learned potential PET-MAD and D3 (264 atoms): 414 s on 16 vCPUs (AMD EPYC)."]}